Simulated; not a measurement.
{"material": "I-42m Ag₂BaGeS₄(100) on P-3m1 La₂O₃(0001)", "family": "junctions of semiconductors and insulators", "design": {"substrate": "La2O3", "film": "Ag2BaGeS4", "fit": 1}, "method": "One abrupt interface between two stoichiometric slabs in vacuum, at 0 K, with the film strained to the substrate. Indices are on the axes of each space group's standard setting. Each crystal was relaxed beforehand in r²SCAN+rVV10 in VASP. The learned potential PET-MAD ranked its faces and endings, and with D3 chose the arrangement, and but for magnetic metals and some other magnets set the film's thinning and inner displacements and each slab's far face, which DFT holds as they are. r²SCAN+rVV10 in our DFT code (PAW, 480 eV, dipole correction) relaxed up to 6 Å on each side of the interface, and the same atoms of each slab alone, for up to three pairs of endings. The values are those of the pair with the highest work of separation less the cost of its two cuts, which is the potential's less what the bare slabs gain in DFT. Band edges are those of the unstrained bulk crystals in HSE06, plus any spin–orbit shift from r²SCAN in VASP, lined up by the atoms' potentials in each slab's middle, and followed to the interface along any field there.", "check_against_measurements": {"summary": "The valence offsets were compared with published measurements on 103 pairs, whatever face was measured, and the conduction offsets on 40, many of them derived from measured gaps. They were 0.91 and 0.93 eV off (root mean square). Half of the valence offsets were within 0.38 eV, but 19 missed by over 1 eV, and the worst by 3.9 eV. Sorted afterwards, those with a face that is said to be made neutral by a partly filled plane, or with a warning of a field, did no better than predicting no change, and those with a gap of over 6 eV were about 1.2 eV off. The work and the dipole are unchecked. About a fifth of the library was added after this comparison: most of its magnets, ordered alloys and semimetals, every crystal of over 24 atoms, and those with Pr, Nd or a noble gas.", "properties": {"valence offset": {"bar": "missed, with a mean error in a change of 0.92 eV, against a bar of 0.35 and 1.76 for predicting no change", "least_change_taken_as_resolved": "0.95 eV"}, "conduction offset": {"bar": "missed, with a mean error in a change of 0.70 eV, against a bar of 0.35 and 1.42 for predicting no change", "least_change_taken_as_resolved": "0.95 eV"}}}, "known_limit": "Our DFT code often warns that a k-mesh, which is shifted off Γ, lacks the crystal's symmetry. For 107 bulk crystals with that warning, the HSE06 gaps were within 0.1 eV of VASP's. Its effect on the slabs is untested.", "warnings": ["Nothing tests how far the two crystals would react in time, or whether this interface could be grown. Other faces, endings or oxygen contents can give very different values."], "substrate": {"formula": "La2O3", "space_group": "P-3m1", "lattice_lengths_A": [3.924, 3.924, 6.077], "face": "(0001)", "cells_in_the_ending": 1, "outer_planes_before_relaxing": "O, La at 0.7 Å, O at 2.1 Å", "on_the_relaxed_bare_face": "each element's outermost atom lies at a depth of 0.0 Å for O and 0.6 Å for La", "hse06_gap_eV": 5.27, "r2scan_rvv10_gap_without_spin_orbit_coupling_eV": 4.18, "spin_orbit_coupling_included": true, "bare_ionisation_energy_eV": 6.37, "bare_electron_affinity_eV": 1.09}, "film": {"formula": "Ag2BaGeS4", "space_group": "I-42m", "lattice_lengths_A": [6.813, 6.813, 8.001], "face": "(100)", "cells_in_the_ending": 1, "outer_planes_before_relaxing": "S₂, Ag₂BaGe at 1.3 Å, S₂ at 2.6 Å", "on_the_relaxed_bare_face": "each element's outermost atom lies at a depth of 0.0 Å for S, 1.2 Å for Ge, 1.4 Å for Ag and 1.4 Å for Ba", "note": "The lattice lengths are the unstrained crystal's, and the bare levels the strained film's.", "hse06_gap_eV": 1.63, "r2scan_rvv10_gap_without_spin_orbit_coupling_eV": 0.98, "spin_orbit_coupling_included": true, "bare_ionisation_energy_eV": 5.5, "bare_electron_affinity_eV": 3.87}, "fit": "1 cell of Ag₂BaGeS₄(100) on 4 of La₂O₃(0001), with [010] along [1-100], in 53.3 Å² and 116 atoms; the film is strained by −0.2% and −1.9% in the plane and +1.1% along its normal", "values": {"valence_offset_eV": 1.76, "conduction_offset_eV": -1.88, "work_of_separation_J_per_m2": 0.67, "shortest_distance_across_A": 2.28, "interface_dipole_eV": 0.9, "alignment": "straddling (type I), with the lower conduction edge in Ag₂BaGeS₄ and the higher valence edge in Ag₂BaGeS₄"}, "standard_errors": {}, "definitions": {"valence_offset_eV": "The film's valence edge less the substrate's.", "conduction_offset_eV": "The film's conduction edge less the substrate's.", "work_of_separation_J_per_m2": "The energy to part the interface into two relaxed slabs, with the film still strained.", "shortest_distance_across_A": "The shortest distance between an atom of the substrate and one of the film.", "interface_dipole_eV": "How far joining raises the film's levels against the substrate's, from where a common vacuum level puts them."}, "search": ["the learned potential PET-MAD, with D3's dispersion, relaxed 32 placings, and has a work of separation of 0.72 J/m² for this one", "La₂O₃ ends, before relaxing and in one cell of its face, in O, La at 0.7 Å, O at 2.1 Å", "Ag₂BaGeS₄ ends, before relaxing and in one cell of its face, in S₂, Ag₂BaGe at 1.3 Å, S₂ at 2.6 Å"], "other_endings": [], "bonding": "shortest distance across 2.28 Å (Ag–O, the film's atom first); contacts within 1.17 times their covalent radii and 0.7 Å of both atoms' shortest: Ag–O 1.9 per nm² at 2.28 Å, Ba–O 1.9 per nm² at 2.63 Å, S–La 7.5 per nm² at 2.99–3.61 Å", "structure": {"cell_A": [[0.0, 6.797, 0.0], [-7.848, 0.0, 0.0], [0.0, 0.0, 56.0]], "symbols": "O La O La O O La O La O O La O La O O La O La O O La O La O O La O La O O La O La O O La O La O O La O La O O La O La O O La O La O O La O La O S S Ag Ag Ba Ge S S S S Ag Ag Ba Ge S S S S Ag Ag Ba Ge S S S S Ag Ag Ba Ge S S S S Ag Ag Ba Ge S S S S Ag Ag Ba Ge S S S S Ag Ag Ba Ge S S", "substrate_atoms": 60, "positions_from_the_learned_potential_A": [[-3.93, 2.26, 7.2], [-1.96, 1.13, 7.82], [-3.92, 0.01, 9.36], [-3.93, 2.26, 10.85], [-1.96, 1.13, 11.53], [-3.92, 2.27, 13.29], [-1.96, 1.13, 13.95], [-3.92, 0.0, 15.44], [-3.92, 2.27, 16.93], [-1.96, 1.13, 17.59], [-3.94, 2.2, 19.28], [-1.99, 1.12, 20.05], [-3.77, 6.62, 21.61], [-3.95, 2.38, 23.13], [-2.12, 1.0, 23.97], [-5.89, 5.66, 7.2], [-3.93, 4.53, 7.82], [-5.88, 3.4, 9.36], [-5.89, 5.66, 10.85], [-3.92, 4.53, 11.53], [-5.89, 5.66, 13.29], [-3.92, 4.53, 13.95], [-5.89, 3.4, 15.44], [-5.89, 5.66, 16.93], [-3.92, 4.53, 17.59], [-5.93, 5.71, 19.5], [-3.91, 4.47, 20.02], [-5.51, 3.35, 21.45], [-5.83, 5.72, 22.83], [-4.17, 4.66, 24.03], [-0.0, 2.26, 7.2], [-5.89, 1.13, 7.82], [-7.85, 0.01, 9.36], [-0.0, 2.26, 10.85], [-5.88, 1.13, 11.53], [-0.0, 2.27, 13.29], [-5.89, 1.13, 13.95], [0.0, 0.0, 15.44], [-0.0, 2.27, 16.93], [-5.89, 1.13, 17.59], [-7.84, 2.31, 19.38], [-5.9, 1.23, 20.05], [-0.22, 0.37, 21.64], [-0.11, 2.17, 23.16], [-5.87, 1.18, 23.49], [-1.96, 5.66, 7.2], [-0.0, 4.53, 7.82], [-1.96, 3.4, 9.36], [-1.96, 5.66, 10.85], [-7.85, 4.53, 11.53], [-1.96, 5.66, 13.29], [-0.0, 4.53, 13.95], [-1.96, 3.4, 15.44], [-1.96, 5.66, 16.93], [-0.0, 4.53, 17.59], [-1.9, 5.63, 19.39], [-0.0, 4.52, 20.1], [-2.3, 3.18, 21.61], [-2.02, 5.69, 23.08], [-7.85, 4.49, 22.65], [-6.88, 3.66, 48.8], [-1.75, 6.15, 48.8], [-1.8, 1.37, 47.41], [-6.82, 1.65, 47.41], [-4.32, 4.9, 47.38], [-0.39, 4.91, 47.59], [-1.62, 3.54, 46.25], [-7.0, 6.27, 46.26], [-3.07, 0.21, 45.26], [-5.55, 2.81, 45.26], [-5.93, 4.92, 44.0], [-2.68, 4.89, 43.99], [-0.39, 1.51, 43.94], [-4.31, 1.51, 43.97], [-5.52, 0.2, 42.65], [-3.09, 2.82, 42.65], [-7.0, 3.62, 41.82], [-1.62, 6.19, 41.83], [-2.35, 1.51, 40.53], [-6.26, 1.51, 40.52], [-4.31, 4.91, 40.51], [-0.38, 4.91, 40.51], [-1.6, 3.59, 39.21], [-7.02, 6.22, 39.21], [-3.07, 0.22, 38.38], [-5.54, 2.8, 38.38], [-6.27, 4.9, 37.08], [-2.34, 4.91, 37.08], [-0.38, 1.51, 37.07], [-4.31, 1.51, 37.07], [-5.52, 0.2, 35.77], [-3.09, 2.82, 35.77], [-7.0, 3.62, 34.94], [-1.62, 6.19, 34.94], [-2.35, 1.51, 33.64], [-6.26, 1.51, 33.64], [-4.31, 4.91, 33.62], [-0.38, 4.91, 33.63], [-1.6, 3.59, 32.32], [-7.02, 6.22, 32.32], [-3.07, 0.22, 31.49], [-5.54, 2.8, 31.49], [-5.86, 4.96, 30.26], [-2.78, 4.86, 30.22], [-0.4, 1.52, 30.24], [-4.29, 1.53, 30.16], [-5.52, 0.21, 28.87], [-3.05, 2.79, 28.82], [-6.89, 3.62, 28.02], [-1.68, 6.26, 28.01], [-1.84, 1.23, 26.29], [-6.78, 1.5, 26.84], [-4.29, 4.93, 26.64], [-0.37, 4.93, 26.82], [-1.59, 3.65, 25.51], [-7.04, 6.28, 25.5]], "relaxed_positions_A": [[-3.93, 2.26, 7.2], [-1.96, 1.13, 7.82], [-3.92, 0.01, 9.36], [-3.93, 2.26, 10.85], [-1.96, 1.13, 11.53], [-3.92, 2.27, 13.29], [-1.96, 1.13, 13.95], [-3.92, 0.0, 15.44], [-3.92, 2.27, 16.93], [-1.96, 1.13, 17.59], [-3.93, 2.22, 19.29], [-1.98, 1.12, 20.04], [-3.8, 6.68, 21.62], [-3.95, 2.36, 23.11], [-2.09, 1.01, 23.94], [-5.89, 5.66, 7.2], [-3.93, 4.53, 7.82], [-5.88, 3.4, 9.36], [-5.89, 5.66, 10.85], [-3.92, 4.53, 11.53], [-5.89, 5.66, 13.29], [-3.92, 4.53, 13.95], [-5.89, 3.4, 15.44], [-5.89, 5.66, 16.93], [-3.92, 4.53, 17.59], [-5.93, 5.7, 19.52], [-3.91, 4.48, 20.02], [-5.56, 3.33, 21.46], [-5.85, 5.73, 22.84], [-4.16, 4.63, 24.01], [-0.0, 2.26, 7.2], [-5.89, 1.13, 7.82], [-7.85, 0.01, 9.36], [-0.0, 2.26, 10.85], [-5.88, 1.13, 11.53], [0.0, 2.27, 13.29], [-5.89, 1.13, 13.95], [0.0, 0.0, 15.44], [0.0, 2.27, 16.93], [-5.89, 1.13, 17.59], [-7.85, 2.32, 19.4], [-5.89, 1.22, 20.04], [-0.19, 0.32, 21.63], [-0.09, 2.18, 23.13], [-5.87, 1.2, 23.54], [-1.96, 5.66, 7.2], [-0.0, 4.53, 7.82], [-1.96, 3.4, 9.36], [-1.96, 5.66, 10.85], [-7.85, 4.53, 11.53], [-1.96, 5.66, 13.29], [0.0, 4.53, 13.95], [-1.96, 3.4, 15.44], [-1.96, 5.66, 16.93], [0.0, 4.53, 17.59], [-1.92, 5.64, 19.4], [-0.01, 4.53, 20.11], [-2.27, 3.25, 21.6], [-2.0, 5.66, 23.08], [-7.84, 4.49, 22.72], [-6.88, 3.65, 48.83], [-1.75, 6.15, 48.83], [-1.8, 1.36, 47.44], [-6.81, 1.64, 47.44], [-4.31, 4.89, 47.4], [-0.39, 4.9, 47.61], [-1.62, 3.54, 46.28], [-7.0, 6.26, 46.28], [-3.07, 0.2, 45.28], [-5.55, 2.8, 45.28], [-5.93, 4.92, 44.02], [-2.68, 4.88, 44.02], [-0.38, 1.5, 43.96], [-4.31, 1.5, 43.99], [-5.52, 0.19, 42.68], [-3.09, 2.81, 42.68], [-7.0, 3.61, 41.85], [-1.61, 6.19, 41.85], [-2.35, 1.5, 40.55], [-6.26, 1.5, 40.55], [-4.31, 4.9, 40.53], [-0.38, 4.9, 40.54], [-1.6, 3.59, 39.24], [-7.01, 6.21, 39.23], [-3.07, 0.21, 38.41], [-5.54, 2.79, 38.41], [-6.27, 4.9, 37.11], [-2.34, 4.9, 37.11], [-0.38, 1.5, 37.09], [-4.31, 1.5, 37.1], [-5.52, 0.19, 35.79], [-3.09, 2.81, 35.79], [-7.0, 3.61, 34.96], [-1.61, 6.19, 34.96], [-2.35, 1.5, 33.66], [-6.26, 1.5, 33.66], [-4.31, 4.9, 33.65], [-0.38, 4.9, 33.65], [-1.6, 3.59, 32.35], [-7.01, 6.21, 32.35], [-3.07, 0.21, 31.52], [-5.54, 2.79, 31.52], [-5.86, 4.94, 30.28], [-2.78, 4.86, 30.23], [-0.39, 1.51, 30.24], [-4.28, 1.52, 30.19], [-5.52, 0.2, 28.91], [-3.05, 2.79, 28.86], [-6.87, 3.6, 28.04], [-1.67, 6.26, 28.03], [-1.8, 1.14, 26.2], [-6.78, 1.47, 26.87], [-4.27, 4.91, 26.63], [-0.37, 4.9, 26.84], [-1.58, 3.61, 25.53], [-7.05, 6.26, 25.53]], "largest_force_eV_per_A": 0.022}, "run_times": ["structure search with the learned potential PET-MAD and D3 (116 atoms): 251 s on 16 vCPUs (AMD EPYC).", "r²SCAN+rVV10 potentials and edges of a bulk crystal in our DFT code, 2 runs (5 to 8 atoms): 5 to 6 s each on 16 vCPUs (AMD EPYC).", "HSE06 band edges of a bulk crystal in our DFT code, 2 runs (5 to 8 atoms): 7 to 12 s each on 16 vCPUs (AMD EPYC).", "r²SCAN+rVV10 relaxation of a slab in our DFT code, 3 runs (56 to 116 atoms): 26 to 1,992 s each on 16 vCPUs (AMD EPYC, Intel Xeon).", "r²SCAN+rVV10 single point of a slab in our DFT code, 3 runs (56 to 116 atoms): 20 to 189 s each on 16 vCPUs (AMD EPYC, Intel Xeon)."]}